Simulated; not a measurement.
{"series": "On CuCl₂(001), one Cu atom takes one PMe₃ after another", "what_changes": "their number", "about": "These values are gathered from the members' own records, and the series may have further members that aren't given here. A pair of members is compared in the methods that have both. The methods disagree on it if two put it in opposite orders, each by more than any stated margin, and it's otherwise too close to tell if one is within that margin. Signs are counted likewise. A percentage is null where the mean size is within the margin. Agreement between methods doesn't show that they're right.", "quantities": [{"quantity": "the energy to take up the last ligand, in eV", "methods_and_checks": ["A model of a step in thermal atomic layer etching. Materials and reagents are varied systematically, so this pair needn't be a known or workable etch. Each value is the energy of its equation's right side less the left, so a large positive one is a very unfavourable step. What isn't in square brackets is a gas. Each gas is the one written molecule, though some would condense or form dimers, as those of Al and Ga do strongly. Plane-wave PAW DFT, with no zero-point terms. Learned potentials proposed the structures, r²SCAN+rVV10 converged them, and any other method is a single point on those. RPBE has no dispersion term, so can put a state that dispersion binds, as it does a large adsorbed molecule, far too high. This sort of step hasn't been checked against measurements on surfaces. With two or more ligands on the atom, one search alone can miss a far lower form. "], "members": [{"member": "1", "note": "[surface] + PMe₃ → [Cu with 1 PMe₃]. PMe₃ is trimethylphosphine. By a learned potential, the surface with 1 PMe₃ on its Cu atom is metastable by about 1.1 eV. HSE06-D3(BJ), RPBE and rev-vdW-DF2 are less sure here.", "r²SCAN+rVV10": -0.89, "HSE06-D3(BJ)": -0.83, "rev-vdW-DF2": -1.29, "RPBE": -0.17}, {"member": "2", "note": "[Cu with 1 PMe₃] + PMe₃ → [Cu with 2 PMe₃]. In r²SCAN+rVV10 another spin of the surface lies within 0.3 eV, which the other methods didn't calculate and may prefer. With 2 PMe₃, the Cu atom has moved 2.8 Å from its site, and is already partly removed. PMe₃ is trimethylphosphine. By a learned potential, the surface with 2 PMe₃ on its Cu atom is metastable by about 1.6 eV. HSE06-D3(BJ), RPBE and rev-vdW-DF2 are less sure here. Its own record lists a doubt.", "r²SCAN+rVV10": -0.9, "HSE06-D3(BJ)": -0.59, "rev-vdW-DF2": -1.26, "RPBE": -0.51}], "agreement": {"margin": 0.03, "all methods but RPBE": {"on_each_member's_sign": {"agree": 2, "disagree": 0}, "on_each_pair's_order": {"agree": 0, "disagree": 0, "too_close_to_tell": 1}}, "all methods": {"on_each_member's_sign": {"agree": 2, "disagree": 0}, "on_each_pair's_order": {"agree": 0, "disagree": 1}}, "HSE06-D3(BJ) against r²SCAN+rVV10": {"on_each_member's_sign": {"agree": 2, "disagree": 0}, "on_each_pair's_order": {"agree": 0, "disagree": 0, "too_close_to_tell": 1}, "mean_difference": 0.185, "mean_absolute_difference_as_percent_of_the_mean_size": 20.7, "mean_absolute_difference_in_changes_between_members_as_percent_of_their_mean_size": null}, "rev-vdW-DF2 against r²SCAN+rVV10": {"on_each_member's_sign": {"agree": 2, "disagree": 0}, "on_each_pair's_order": {"agree": 0, "disagree": 0, "too_close_to_tell": 1}, "mean_difference": -0.38, "mean_absolute_difference_as_percent_of_the_mean_size": 42.5, "mean_absolute_difference_in_changes_between_members_as_percent_of_their_mean_size": null}, "RPBE against r²SCAN+rVV10": {"on_each_member's_sign": {"agree": 2, "disagree": 0}, "on_each_pair's_order": {"agree": 0, "disagree": 0, "too_close_to_tell": 1}, "mean_difference": 0.555, "mean_absolute_difference_as_percent_of_the_mean_size": 62.0, "mean_absolute_difference_in_changes_between_members_as_percent_of_their_mean_size": null}}}, {"quantity": "the energy for the atom to leave with its ligands, in eV", "methods_and_checks": ["A model of a step in thermal atomic layer etching. Materials and reagents are varied systematically, so this pair needn't be a known or workable etch. Each value is the energy of its equation's right side less the left, so a large positive one is a very unfavourable step. What isn't in square brackets is a gas. Each gas is the one written molecule, though some would condense or form dimers, as those of Al and Ga do strongly. Plane-wave PAW DFT, with no zero-point terms. Learned potentials proposed the structures, r²SCAN+rVV10 converged them, and any other method is a single point on those. RPBE has no dispersion term, so can put a state that dispersion binds, as it does a large adsorbed molecule, far too high. This sort of step hasn't been checked against measurements on surfaces. With two or more ligands on the atom, one search alone can miss a far lower form. "], "members": [{"member": "1", "note": "[Cu with 1 PMe₃] → [vacancy] + CuCl₂(PMe₃). By a learned potential, the surface with 1 PMe₃ on its Cu atom is metastable by about 1.1 eV. HSE06-D3(BJ), RPBE and rev-vdW-DF2 are less sure here.", "r²SCAN+rVV10": 2.49, "HSE06-D3(BJ)": 2.63, "rev-vdW-DF2": 2.4, "RPBE": 0.07}, {"member": "2", "note": "[Cu with 2 PMe₃] → [vacancy] + CuCl₂(PMe₃)₂. In r²SCAN+rVV10 another spin of the surface lies within 0.3 eV, which the other methods didn't calculate and may prefer. With 2 PMe₃, the Cu atom has moved 2.8 Å from its site, and is already partly removed. By a learned potential, the surface with 2 PMe₃ on its Cu atom is metastable by about 1.6 eV. HSE06-D3(BJ), RPBE and rev-vdW-DF2 are less sure here. Its own record lists a doubt.", "r²SCAN+rVV10": 2.26, "HSE06-D3(BJ)": 2.13, "rev-vdW-DF2": 2.67, "RPBE": 0.04}], "agreement": {"margin": 0.03, "all methods but RPBE": {"on_each_member's_sign": {"agree": 2, "disagree": 0}, "on_each_pair's_order": {"agree": 0, "disagree": 1}}, "all methods": {"on_each_member's_sign": {"agree": 2, "disagree": 0}, "on_each_pair's_order": {"agree": 0, "disagree": 1}}, "HSE06-D3(BJ) against r²SCAN+rVV10": {"on_each_member's_sign": {"agree": 2, "disagree": 0}, "on_each_pair's_order": {"agree": 1, "disagree": 0}, "mean_difference": 0.005, "mean_absolute_difference_as_percent_of_the_mean_size": 5.7, "mean_absolute_difference_in_changes_between_members_as_percent_of_their_mean_size": 117.4}, "rev-vdW-DF2 against r²SCAN+rVV10": {"on_each_member's_sign": {"agree": 2, "disagree": 0}, "on_each_pair's_order": {"agree": 0, "disagree": 1}, "mean_difference": 0.16, "mean_absolute_difference_as_percent_of_the_mean_size": 10.5, "mean_absolute_difference_in_changes_between_members_as_percent_of_their_mean_size": 217.4}, "RPBE against r²SCAN+rVV10": {"on_each_member's_sign": {"agree": 2, "disagree": 0}, "on_each_pair's_order": {"agree": 0, "disagree": 0, "too_close_to_tell": 1}, "mean_difference": -2.32, "mean_absolute_difference_as_percent_of_the_mean_size": 97.7, "mean_absolute_difference_in_changes_between_members_as_percent_of_their_mean_size": 87.0}}}, {"quantity": "the energy of the whole removal from this site, in eV", "methods_and_checks": ["A model of a step in thermal atomic layer etching. Materials and reagents are varied systematically, so this pair needn't be a known or workable etch. Each value is the energy of its equation's right side less the left, so a large positive one is a very unfavourable step. What isn't in square brackets is a gas. Each gas is the one written molecule, though some would condense or form dimers, as those of Al and Ga do strongly. Plane-wave PAW DFT, with no zero-point terms. Learned potentials proposed the structures, r²SCAN+rVV10 converged them, and any other method is a single point on those. RPBE has no dispersion term, so can put a state that dispersion binds, as it does a large adsorbed molecule, far too high. This sort of step hasn't been checked against measurements on surfaces. With two or more ligands on the atom, one search alone can miss a far lower form. "], "members": [{"member": "1", "note": "[surface] + PMe₃ → [vacancy] + CuCl₂(PMe₃). HSE06-D3(BJ), RPBE and rev-vdW-DF2 are less sure here.", "r²SCAN+rVV10": 1.6, "HSE06-D3(BJ)": 1.8, "rev-vdW-DF2": 1.11, "RPBE": -0.1}, {"member": "2", "note": "[surface] + 2 PMe₃ → [vacancy] + CuCl₂(PMe₃)₂. HSE06-D3(BJ), RPBE and rev-vdW-DF2 are less sure here. Its own record lists a doubt.", "r²SCAN+rVV10": 0.48, "HSE06-D3(BJ)": 0.72, "rev-vdW-DF2": 0.12, "RPBE": -0.63}], "agreement": {"margin": 0.03, "all methods but RPBE": {"on_each_member's_sign": {"agree": 2, "disagree": 0}, "on_each_pair's_order": {"agree": 1, "disagree": 0}}, "all methods": {"on_each_member's_sign": {"agree": 0, "disagree": 2}, "on_each_pair's_order": {"agree": 1, "disagree": 0}}, "HSE06-D3(BJ) against r²SCAN+rVV10": {"on_each_member's_sign": {"agree": 2, "disagree": 0}, "on_each_pair's_order": {"agree": 1, "disagree": 0}, "mean_difference": 0.22, "mean_absolute_difference_as_percent_of_the_mean_size": 21.2, "mean_absolute_difference_in_changes_between_members_as_percent_of_their_mean_size": 3.6}, "rev-vdW-DF2 against r²SCAN+rVV10": {"on_each_member's_sign": {"agree": 2, "disagree": 0}, "on_each_pair's_order": {"agree": 1, "disagree": 0}, "mean_difference": -0.425, "mean_absolute_difference_as_percent_of_the_mean_size": 40.9, "mean_absolute_difference_in_changes_between_members_as_percent_of_their_mean_size": 11.6}, "RPBE against r²SCAN+rVV10": {"on_each_member's_sign": {"agree": 0, "disagree": 2}, "on_each_pair's_order": {"agree": 1, "disagree": 0}, "mean_difference": -1.41, "mean_absolute_difference_as_percent_of_the_mean_size": 135.1, "mean_absolute_difference_in_changes_between_members_as_percent_of_their_mean_size": 52.7}}}, {"quantity": "the energy of the whole removal from the bulk crystal, in eV", "methods_and_checks": ["A model of a step in thermal atomic layer etching. Materials and reagents are varied systematically, so this pair needn't be a known or workable etch. Each value is the energy of its equation's right side less the left, so a large positive one is a very unfavourable step. What isn't in square brackets is a gas. Each gas is the one written molecule, though some would condense or form dimers, as those of Al and Ga do strongly. Plane-wave PAW DFT, with no zero-point terms. Learned potentials proposed the structures, r²SCAN+rVV10 converged them, and any other method is a single point on those. RPBE has no dispersion term, so can put a state that dispersion binds, as it does a large adsorbed molecule, far too high. This sort of step hasn't been checked against measurements on surfaces. With two or more ligands on the atom, one search alone can miss a far lower form. "], "members": [{"member": "1", "note": "[Cu's share of the crystal] + PMe₃ → CuCl₂(PMe₃).", "r²SCAN+rVV10": 0.05, "HSE06-D3(BJ)": 0.21, "rev-vdW-DF2": -0.12, "RPBE": -0.82}, {"member": "2", "note": "[Cu's share of the crystal] + 2 PMe₃ → CuCl₂(PMe₃)₂. Its own record lists a doubt.", "r²SCAN+rVV10": -1.07, "HSE06-D3(BJ)": -0.88, "rev-vdW-DF2": -1.11, "RPBE": -1.36}], "agreement": {"margin": 0.03, "all methods but RPBE": {"on_each_member's_sign": {"agree": 1, "disagree": 1}, "on_each_pair's_order": {"agree": 1, "disagree": 0}}, "all methods": {"on_each_member's_sign": {"agree": 1, "disagree": 1}, "on_each_pair's_order": {"agree": 1, "disagree": 0}}, "HSE06-D3(BJ) against r²SCAN+rVV10": {"on_each_member's_sign": {"agree": 2, "disagree": 0}, "on_each_pair's_order": {"agree": 1, "disagree": 0}, "mean_difference": 0.175, "mean_absolute_difference_as_percent_of_the_mean_size": 31.2, "mean_absolute_difference_in_changes_between_members_as_percent_of_their_mean_size": 2.7}, "rev-vdW-DF2 against r²SCAN+rVV10": {"on_each_member's_sign": {"agree": 1, "disagree": 1}, "on_each_pair's_order": {"agree": 1, "disagree": 0}, "mean_difference": -0.105, "mean_absolute_difference_as_percent_of_the_mean_size": 18.8, "mean_absolute_difference_in_changes_between_members_as_percent_of_their_mean_size": 11.6}, "RPBE against r²SCAN+rVV10": {"on_each_member's_sign": {"agree": 1, "disagree": 1}, "on_each_pair's_order": {"agree": 1, "disagree": 0}, "mean_difference": -0.58, "mean_absolute_difference_as_percent_of_the_mean_size": 103.6, "mean_absolute_difference_in_changes_between_members_as_percent_of_their_mean_size": 51.8}}}]}